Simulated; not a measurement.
{"series": "Thermal ALD from Rh(C2H4)2(acac) and B2H6", "what_changes": "the film or its face", "about": "These values are gathered from the members' own records, and the series may have further members that aren't given here. A pair of members is compared in the methods that have both. The methods disagree on it if two put it in opposite orders, each by more than any stated margin, and it's otherwise too close to tell if one is within that margin. Signs are counted likewise. A percentage is null where the mean size is within the margin. Agreement between methods doesn't show that they're right.", "quantities": [{"quantity": "the lowest temperature at which one dose of the precursor by itself leaves a C atom a nm² in broken ligands, in K", "methods_and_checks": ["Our own mean-field simulations of thermal ALD on one face of the film, every 25 °C from 50 to 650 °C, with rate constants from plane-wave DFT: rev-vdW-DF2's structures and vibrations, and each functional's single points. Doses are 10 Pa of the precursor for 2 s and 100 Pa of each co-reactant for 10 s. optB88-vdW is close kin to rev-vdW-DF2, and RPBE has no dispersion, which can give a molecule a false barrier to landing. The model has only the film's own surface and buries free carbon only where a quantity says so, so it can miss the decomposition that ends a real window. It assumes that by-products never return, so that an uphill cycle can run, that a dose of Si or B limits itself, and that just one layer of a compound film can react in a cycle, and mixes freely. It also assumes that H and a co-reactant's own species don't crowd the precursor's, though in DFT's layers they do. Many windows rest on that, so a note gives rev-vdW-DF2's value with shared crowding where it differs. Each cycle has its own list of steps, whose choice can change a carbon-bearing precursor's growth hundreds of times, and decide whether there is any. A full layer can jam, since a step's products need their whole size in it, which can give a false lack of growth. Growth can be very sensitive to those sizes: making one residue 7% smaller cut one cycle's a hundredfold, and giving fragments that differ only in H their own sizes, in place of one, moved some onsets by over 200 K, in several functionals alike. Growth counts as the film's where it's near its composition, the precursor doesn't go on depositing with its residues, and no one foreign solid stays favoured, with over one atom a nm² of its foreign elements on the face, through all the doses (in unlimited growth, the precursor's) of the last cycle, or of most of the last ones where they swing. One usually is after some dose, so a real film may be impure. Growth doesn't count as self-limited where a longer dose of the precursor, or of a co-reactant with Al or Zn, was found to raise the deposit steeply, to several layers. All four functionals put every checked deposition from a halide, a carbonyl or RuO4 too far uphill, by about half of its enthalpy's mean size, so a lack of growth, or etching, may be false even where they agree. This model missed our pass mark against published processes (70% of each outcome right, and temperatures within 50 K, better than guessing their median and 75% in order). So did an earlier version, whose cases guided its changes. It ran at its own doses, on flat faces, and is fitted to no case, but wasn't built blind to any. Growth counted, self-limited or not, at any temperature that the paper tried, unless one foreign solid stayed favoured. The figures are rev-vdW-DF2's. Its new cases are too few for a pass. Of 6 processes that grew the metal, it grew it in 3, but all of those are just old cases with one more dose. In 6 that grew an oxide or a nitride, it grew no metal, but nothing else either. For 7 precursors, its temperatures of decomposition were a mean 219 K from the published ones (42% of the absolute temperature; +162 K with its sign), or 120 K (23%; +40 K) if their carbon can become graphite, against 85 K for guessing their median. Many of the published ones are only upper bounds, and one is disputed. On the old cases, which are no test of the changes, it grew the metal in 19 of the 24 that did (RPBE in 4, and rev-vdW-DF2 in 2 if every adsorbate crowds every other), and wrongly in 3 of the 11 that didn't. It was off by 78 K (16%; +58 K) in 18 lowest reported temperatures of growth, against 47 K for guessing, and by 267 K (50%; +255 K) in 8 of decomposition, or 126 K (24%; +37 K) with graphite, against 86 K. Temperatures outside 50 to 650 °C count as those ends, and without graphite 9 of the 15 precursors didn't decompose below 650 °C. Most of the processes that grew the metal burn the ligands of Ru, Rh or Ir, and none confirms the model's growth from a chloride, or of a silicide or an aluminide. The model also missed our pass mark on published processes for Co, Cu, Ni, Pt, W and four nitrides, with no silicide or aluminide among them. They were listed beforehand, but the model was then changed after runs on closely related cycles, and a few weren't calculated. In rev-vdW-DF2 it grew the metal in 13 of 15 that did (7 if every adsorbate crowds every other, and 4 in RPBE), though two of those were only a Cu precursor's own decomposition. The count stayed at 13 until more of nitrogen's steps were added, which made it 14, but that came after these results had been seen, so the gain is no test. It grew the metal in just 2 of 12 more that had been set aside as poorer tests. It grew a conducting nitride in 2 of 10 that did, and only from 450 °C. Of 28 that gave an oxide, another nitride or nothing, it wrongly grew the conductor in 11 (4 with that crowding), and nothing in 14. With O₂ or O₃ as the only co-reactant, all 12 processes of Co, Cu, Ni and W really gave oxides, but it gave the metal in 7. It was off by a mean 122 K (23% of the absolute temperature; +89 K with its sign) in 11 lowest reported temperatures of growth, most of all on the nitrides, against 79 K for guessing their median. In 11 temperatures of decomposition, many only bounds and none on Cu or Ni, it was off by 264 K (51%; +264 K), or 135 K (26%; +84 K) with graphite, against 66 K. Those figures count as 650 °C the 2 that didn't grow below that, and the 7 that didn't decompose (1 with graphite)."], "members": [{"member": "Rh(100)", "note": "None up to 923 K in RPBE. Perhaps lower in rev-vdW-DF2, r²SCAN+rVV10 and optB88-vdW. The precursor's carbon has no sink in the model's main runs, so any that stays shuts the face, and limits the growth by assumption. A lack of deposition by the precursor alone, or a window's upper end, is therefore no sign that it's stable. In the other limit, if its carbon can also become graphite with no barrier, which may be too easy, the precursor alone first goes on depositing at 175 °C in rev-vdW-DF2. Only bare C atoms and chains become graphite, so any other fragments can jam the face, and delay that by over 100 K.", "rev-vdW-DF2": 323.0, "r²SCAN+rVV10": 323.0, "optB88-vdW": 323.0}, {"member": "Rh(111)", "note": "None up to 923 K in RPBE. Perhaps lower in rev-vdW-DF2, r²SCAN+rVV10 and optB88-vdW. The precursor's carbon has no sink in the model's main runs, so any that stays shuts the face, and limits the growth by assumption. A lack of deposition by the precursor alone, or a window's upper end, is therefore no sign that it's stable. In the other limit, if its carbon can also become graphite with no barrier, which may be too easy, the precursor alone first goes on depositing at 150 °C in rev-vdW-DF2. Only bare C atoms and chains become graphite, so any other fragments can jam the face, and delay that by over 100 K. Near or below the simulated amounts of CHC*, DFT's layers rebuild the face or react, so their saturation is unsure, and a real face may go on reacting.", "rev-vdW-DF2": 323.0, "r²SCAN+rVV10": 323.0, "optB88-vdW": 323.0}, {"member": "Rh(211)", "note": "None up to 923 K in RPBE. Perhaps lower in rev-vdW-DF2, r²SCAN+rVV10 and optB88-vdW. In the model all sites are alike, and each fragment and top has the best place that was found, so on this face every site can act as the step's edge, and the terraces have no paths of their own. The precursor's carbon has no sink in the model's main runs, so any that stays shuts the face, and limits the growth by assumption. A lack of deposition by the precursor alone, or a window's upper end, is therefore no sign that it's stable. In the other limit, if its carbon can also become graphite with no barrier, which may be too easy, the precursor alone first goes on depositing at 150 °C in rev-vdW-DF2. Only bare C atoms and chains become graphite, so any other fragments can jam the face, and delay that by over 100 K. Near or below the simulated amounts of C*, DFT's layers rebuild the face or react, so their saturation is unsure, and a real face may go on reacting.", "rev-vdW-DF2": 323.0, "r²SCAN+rVV10": 323.0, "optB88-vdW": 323.0}], "agreement": {"margin": 25.0, "all methods": {"on_each_member's_sign": {"agree": 3, "disagree": 0}, "on_each_pair's_order": {"agree": 0, "disagree": 0, "too_close_to_tell": 3}}, "r²SCAN+rVV10 against rev-vdW-DF2": {"on_each_member's_sign": {"agree": 3, "disagree": 0}, "on_each_pair's_order": {"agree": 0, "disagree": 0, "too_close_to_tell": 3}, "mean_difference": 0.0, "mean_absolute_difference_as_percent_of_the_mean_size": 0.0, "mean_absolute_difference_in_changes_between_members_as_percent_of_their_mean_size": null}, "optB88-vdW against rev-vdW-DF2": {"on_each_member's_sign": {"agree": 3, "disagree": 0}, "on_each_pair's_order": {"agree": 0, "disagree": 0, "too_close_to_tell": 3}, "mean_difference": 0.0, "mean_absolute_difference_as_percent_of_the_mean_size": 0.0, "mean_absolute_difference_in_changes_between_members_as_percent_of_their_mean_size": null}}}, {"quantity": "the lowest temperature at which the precursor by itself goes on depositing if its carbon can also become graphite with no barrier, in K", "methods_and_checks": ["Our own mean-field simulations of thermal ALD on one face of the film, every 25 °C from 50 to 650 °C, with rate constants from plane-wave DFT: rev-vdW-DF2's structures and vibrations, and each functional's single points. Doses are 10 Pa of the precursor for 2 s and 100 Pa of each co-reactant for 10 s. optB88-vdW is close kin to rev-vdW-DF2, and RPBE has no dispersion, which can give a molecule a false barrier to landing. The model has only the film's own surface and buries free carbon only where a quantity says so, so it can miss the decomposition that ends a real window. It assumes that by-products never return, so that an uphill cycle can run, that a dose of Si or B limits itself, and that just one layer of a compound film can react in a cycle, and mixes freely. It also assumes that H and a co-reactant's own species don't crowd the precursor's, though in DFT's layers they do. Many windows rest on that, so a note gives rev-vdW-DF2's value with shared crowding where it differs. Each cycle has its own list of steps, whose choice can change a carbon-bearing precursor's growth hundreds of times, and decide whether there is any. A full layer can jam, since a step's products need their whole size in it, which can give a false lack of growth. Growth can be very sensitive to those sizes: making one residue 7% smaller cut one cycle's a hundredfold, and giving fragments that differ only in H their own sizes, in place of one, moved some onsets by over 200 K, in several functionals alike. Growth counts as the film's where it's near its composition, the precursor doesn't go on depositing with its residues, and no one foreign solid stays favoured, with over one atom a nm² of its foreign elements on the face, through all the doses (in unlimited growth, the precursor's) of the last cycle, or of most of the last ones where they swing. One usually is after some dose, so a real film may be impure. Growth doesn't count as self-limited where a longer dose of the precursor, or of a co-reactant with Al or Zn, was found to raise the deposit steeply, to several layers. All four functionals put every checked deposition from a halide, a carbonyl or RuO4 too far uphill, by about half of its enthalpy's mean size, so a lack of growth, or etching, may be false even where they agree. This model missed our pass mark against published processes (70% of each outcome right, and temperatures within 50 K, better than guessing their median and 75% in order). So did an earlier version, whose cases guided its changes. It ran at its own doses, on flat faces, and is fitted to no case, but wasn't built blind to any. Growth counted, self-limited or not, at any temperature that the paper tried, unless one foreign solid stayed favoured. The figures are rev-vdW-DF2's. Its new cases are too few for a pass. Of 6 processes that grew the metal, it grew it in 3, but all of those are just old cases with one more dose. In 6 that grew an oxide or a nitride, it grew no metal, but nothing else either. For 7 precursors, its temperatures of decomposition were a mean 219 K from the published ones (42% of the absolute temperature; +162 K with its sign), or 120 K (23%; +40 K) if their carbon can become graphite, against 85 K for guessing their median. Many of the published ones are only upper bounds, and one is disputed. On the old cases, which are no test of the changes, it grew the metal in 19 of the 24 that did (RPBE in 4, and rev-vdW-DF2 in 2 if every adsorbate crowds every other), and wrongly in 3 of the 11 that didn't. It was off by 78 K (16%; +58 K) in 18 lowest reported temperatures of growth, against 47 K for guessing, and by 267 K (50%; +255 K) in 8 of decomposition, or 126 K (24%; +37 K) with graphite, against 86 K. Temperatures outside 50 to 650 °C count as those ends, and without graphite 9 of the 15 precursors didn't decompose below 650 °C. Most of the processes that grew the metal burn the ligands of Ru, Rh or Ir, and none confirms the model's growth from a chloride, or of a silicide or an aluminide. The model also missed our pass mark on published processes for Co, Cu, Ni, Pt, W and four nitrides, with no silicide or aluminide among them. They were listed beforehand, but the model was then changed after runs on closely related cycles, and a few weren't calculated. In rev-vdW-DF2 it grew the metal in 13 of 15 that did (7 if every adsorbate crowds every other, and 4 in RPBE), though two of those were only a Cu precursor's own decomposition. The count stayed at 13 until more of nitrogen's steps were added, which made it 14, but that came after these results had been seen, so the gain is no test. It grew the metal in just 2 of 12 more that had been set aside as poorer tests. It grew a conducting nitride in 2 of 10 that did, and only from 450 °C. Of 28 that gave an oxide, another nitride or nothing, it wrongly grew the conductor in 11 (4 with that crowding), and nothing in 14. With O₂ or O₃ as the only co-reactant, all 12 processes of Co, Cu, Ni and W really gave oxides, but it gave the metal in 7. It was off by a mean 122 K (23% of the absolute temperature; +89 K with its sign) in 11 lowest reported temperatures of growth, most of all on the nitrides, against 79 K for guessing their median. In 11 temperatures of decomposition, many only bounds and none on Cu or Ni, it was off by 264 K (51%; +264 K), or 135 K (26%; +84 K) with graphite, against 66 K. Those figures count as 650 °C the 2 that didn't grow below that, and the 7 that didn't decompose (1 with graphite)."], "members": [{"member": "Rh(100)", "note": "No temperature can be given in RPBE. The precursor's carbon has no sink in the model's main runs, so any that stays shuts the face, and limits the growth by assumption. A lack of deposition by the precursor alone, or a window's upper end, is therefore no sign that it's stable. In the other limit, if its carbon can also become graphite with no barrier, which may be too easy, the precursor alone first goes on depositing at 175 °C in rev-vdW-DF2. Only bare C atoms and chains become graphite, so any other fragments can jam the face, and delay that by over 100 K.", "rev-vdW-DF2": 448.0, "r²SCAN+rVV10": 473.0, "optB88-vdW": 423.0}, {"member": "Rh(111)", "note": "No temperature can be given in RPBE. The precursor's carbon has no sink in the model's main runs, so any that stays shuts the face, and limits the growth by assumption. A lack of deposition by the precursor alone, or a window's upper end, is therefore no sign that it's stable. In the other limit, if its carbon can also become graphite with no barrier, which may be too easy, the precursor alone first goes on depositing at 150 °C in rev-vdW-DF2. Only bare C atoms and chains become graphite, so any other fragments can jam the face, and delay that by over 100 K. Near or below the simulated amounts of CHC*, DFT's layers rebuild the face or react, so their saturation is unsure, and a real face may go on reacting.", "rev-vdW-DF2": 423.0, "r²SCAN+rVV10": 448.0, "optB88-vdW": 423.0}, {"member": "Rh(211)", "note": "No temperature can be given in RPBE. In the model all sites are alike, and each fragment and top has the best place that was found, so on this face every site can act as the step's edge, and the terraces have no paths of their own. The precursor's carbon has no sink in the model's main runs, so any that stays shuts the face, and limits the growth by assumption. A lack of deposition by the precursor alone, or a window's upper end, is therefore no sign that it's stable. In the other limit, if its carbon can also become graphite with no barrier, which may be too easy, the precursor alone first goes on depositing at 150 °C in rev-vdW-DF2. Only bare C atoms and chains become graphite, so any other fragments can jam the face, and delay that by over 100 K. Near or below the simulated amounts of C*, DFT's layers rebuild the face or react, so their saturation is unsure, and a real face may go on reacting.", "rev-vdW-DF2": 423.0, "r²SCAN+rVV10": 448.0, "optB88-vdW": 423.0}], "agreement": {"margin": 25.0, "all methods": {"on_each_member's_sign": {"agree": 3, "disagree": 0}, "on_each_pair's_order": {"agree": 0, "disagree": 0, "too_close_to_tell": 3}}, "r²SCAN+rVV10 against rev-vdW-DF2": {"on_each_member's_sign": {"agree": 3, "disagree": 0}, "on_each_pair's_order": {"agree": 0, "disagree": 0, "too_close_to_tell": 3}, "mean_difference": 25.0, "mean_absolute_difference_as_percent_of_the_mean_size": 5.8, "mean_absolute_difference_in_changes_between_members_as_percent_of_their_mean_size": null}, "optB88-vdW against rev-vdW-DF2": {"on_each_member's_sign": {"agree": 3, "disagree": 0}, "on_each_pair's_order": {"agree": 0, "disagree": 0, "too_close_to_tell": 3}, "mean_difference": -8.33, "mean_absolute_difference_as_percent_of_the_mean_size": 1.9, "mean_absolute_difference_in_changes_between_members_as_percent_of_their_mean_size": null}}}, {"quantity": "the width of the film's window of self-limited growth up to 400 °C, in K (25 for each temperature in it)", "methods_and_checks": ["Our own mean-field simulations of thermal ALD on one face of the film, every 25 °C from 50 to 650 °C, with rate constants from plane-wave DFT: rev-vdW-DF2's structures and vibrations, and each functional's single points. Doses are 10 Pa of the precursor for 2 s and 100 Pa of each co-reactant for 10 s. optB88-vdW is close kin to rev-vdW-DF2, and RPBE has no dispersion, which can give a molecule a false barrier to landing. The model has only the film's own surface and buries free carbon only where a quantity says so, so it can miss the decomposition that ends a real window. It assumes that by-products never return, so that an uphill cycle can run, that a dose of Si or B limits itself, and that just one layer of a compound film can react in a cycle, and mixes freely. It also assumes that H and a co-reactant's own species don't crowd the precursor's, though in DFT's layers they do. Many windows rest on that, so a note gives rev-vdW-DF2's value with shared crowding where it differs. Each cycle has its own list of steps, whose choice can change a carbon-bearing precursor's growth hundreds of times, and decide whether there is any. A full layer can jam, since a step's products need their whole size in it, which can give a false lack of growth. Growth can be very sensitive to those sizes: making one residue 7% smaller cut one cycle's a hundredfold, and giving fragments that differ only in H their own sizes, in place of one, moved some onsets by over 200 K, in several functionals alike. Growth counts as the film's where it's near its composition, the precursor doesn't go on depositing with its residues, and no one foreign solid stays favoured, with over one atom a nm² of its foreign elements on the face, through all the doses (in unlimited growth, the precursor's) of the last cycle, or of most of the last ones where they swing. One usually is after some dose, so a real film may be impure. Growth doesn't count as self-limited where a longer dose of the precursor, or of a co-reactant with Al or Zn, was found to raise the deposit steeply, to several layers. All four functionals put every checked deposition from a halide, a carbonyl or RuO4 too far uphill, by about half of its enthalpy's mean size, so a lack of growth, or etching, may be false even where they agree. This model missed our pass mark against published processes (70% of each outcome right, and temperatures within 50 K, better than guessing their median and 75% in order). So did an earlier version, whose cases guided its changes. It ran at its own doses, on flat faces, and is fitted to no case, but wasn't built blind to any. Growth counted, self-limited or not, at any temperature that the paper tried, unless one foreign solid stayed favoured. The figures are rev-vdW-DF2's. Its new cases are too few for a pass. Of 6 processes that grew the metal, it grew it in 3, but all of those are just old cases with one more dose. In 6 that grew an oxide or a nitride, it grew no metal, but nothing else either. For 7 precursors, its temperatures of decomposition were a mean 219 K from the published ones (42% of the absolute temperature; +162 K with its sign), or 120 K (23%; +40 K) if their carbon can become graphite, against 85 K for guessing their median. Many of the published ones are only upper bounds, and one is disputed. On the old cases, which are no test of the changes, it grew the metal in 19 of the 24 that did (RPBE in 4, and rev-vdW-DF2 in 2 if every adsorbate crowds every other), and wrongly in 3 of the 11 that didn't. It was off by 78 K (16%; +58 K) in 18 lowest reported temperatures of growth, against 47 K for guessing, and by 267 K (50%; +255 K) in 8 of decomposition, or 126 K (24%; +37 K) with graphite, against 86 K. Temperatures outside 50 to 650 °C count as those ends, and without graphite 9 of the 15 precursors didn't decompose below 650 °C. Most of the processes that grew the metal burn the ligands of Ru, Rh or Ir, and none confirms the model's growth from a chloride, or of a silicide or an aluminide. The model also missed our pass mark on published processes for Co, Cu, Ni, Pt, W and four nitrides, with no silicide or aluminide among them. They were listed beforehand, but the model was then changed after runs on closely related cycles, and a few weren't calculated. In rev-vdW-DF2 it grew the metal in 13 of 15 that did (7 if every adsorbate crowds every other, and 4 in RPBE), though two of those were only a Cu precursor's own decomposition. The count stayed at 13 until more of nitrogen's steps were added, which made it 14, but that came after these results had been seen, so the gain is no test. It grew the metal in just 2 of 12 more that had been set aside as poorer tests. It grew a conducting nitride in 2 of 10 that did, and only from 450 °C. Of 28 that gave an oxide, another nitride or nothing, it wrongly grew the conductor in 11 (4 with that crowding), and nothing in 14. With O₂ or O₃ as the only co-reactant, all 12 processes of Co, Cu, Ni and W really gave oxides, but it gave the metal in 7. It was off by a mean 122 K (23% of the absolute temperature; +89 K with its sign) in 11 lowest reported temperatures of growth, most of all on the nitrides, against 79 K for guessing their median. In 11 temperatures of decomposition, many only bounds and none on Cu or Ni, it was off by 264 K (51%; +264 K), or 135 K (26%; +84 K) with graphite, against 66 K. Those figures count as 650 °C the 2 that didn't grow below that, and the 7 that didn't decompose (1 with graphite)."], "members": [{"member": "Rh(100)", "note": "The precursor's carbon has no sink in the model's main runs, so any that stays shuts the face, and limits the growth by assumption. A lack of deposition by the precursor alone, or a window's upper end, is therefore no sign that it's stable. In the other limit, if its carbon can also become graphite with no barrier, which may be too easy, the precursor alone first goes on depositing at 175 °C in rev-vdW-DF2. Only bare C atoms and chains become graphite, so any other fragments can jam the face, and delay that by over 100 K. Near or below the simulated amounts of B*, DFT's layers rebuild the face or react, so their saturation is unsure, and a real face may go on reacting.", "rev-vdW-DF2": 0.0, "r²SCAN+rVV10": 0.0, "optB88-vdW": 0.0, "RPBE": 0.0}, {"member": "Rh(111)", "note": "The precursor's carbon has no sink in the model's main runs, so any that stays shuts the face, and limits the growth by assumption. A lack of deposition by the precursor alone, or a window's upper end, is therefore no sign that it's stable. In the other limit, if its carbon can also become graphite with no barrier, which may be too easy, the precursor alone first goes on depositing at 150 °C in rev-vdW-DF2. Only bare C atoms and chains become graphite, so any other fragments can jam the face, and delay that by over 100 K. Near or below the simulated amounts of B* and CHC*, DFT's layers rebuild the face or react, so their saturation is unsure, and a real face may go on reacting.", "rev-vdW-DF2": 0.0, "r²SCAN+rVV10": 0.0, "optB88-vdW": 0.0, "RPBE": 0.0}, {"member": "Rh(211)", "note": "In the model all sites are alike, and each fragment and top has the best place that was found, so on this face every site can act as the step's edge, and the terraces have no paths of their own. The precursor's carbon has no sink in the model's main runs, so any that stays shuts the face, and limits the growth by assumption. A lack of deposition by the precursor alone, or a window's upper end, is therefore no sign that it's stable. In the other limit, if its carbon can also become graphite with no barrier, which may be too easy, the precursor alone first goes on depositing at 150 °C in rev-vdW-DF2. Only bare C atoms and chains become graphite, so any other fragments can jam the face, and delay that by over 100 K. Near or below the simulated amounts of B* and C*, DFT's layers rebuild the face or react, so their saturation is unsure, and a real face may go on reacting.", "rev-vdW-DF2": 0.0, "r²SCAN+rVV10": 0.0, "optB88-vdW": 0.0, "RPBE": 0.0}], "agreement": {"margin": 25.0, "all methods but RPBE": {"on_each_member's_sign": {"agree": 0, "disagree": 0, "too_close_to_tell": 3}, "on_each_pair's_order": {"agree": 0, "disagree": 0, "too_close_to_tell": 3}}, "all methods": {"on_each_member's_sign": {"agree": 0, "disagree": 0, "too_close_to_tell": 3}, "on_each_pair's_order": {"agree": 0, "disagree": 0, "too_close_to_tell": 3}}, "r²SCAN+rVV10 against rev-vdW-DF2": {"on_each_member's_sign": {"agree": 0, "disagree": 0, "too_close_to_tell": 3}, "on_each_pair's_order": {"agree": 0, "disagree": 0, "too_close_to_tell": 3}, "mean_difference": 0.0, "mean_absolute_difference_as_percent_of_the_mean_size": null, "mean_absolute_difference_in_changes_between_members_as_percent_of_their_mean_size": null}, "optB88-vdW against rev-vdW-DF2": {"on_each_member's_sign": {"agree": 0, "disagree": 0, "too_close_to_tell": 3}, "on_each_pair's_order": {"agree": 0, "disagree": 0, "too_close_to_tell": 3}, "mean_difference": 0.0, "mean_absolute_difference_as_percent_of_the_mean_size": null, "mean_absolute_difference_in_changes_between_members_as_percent_of_their_mean_size": null}, "RPBE against rev-vdW-DF2": {"on_each_member's_sign": {"agree": 0, "disagree": 0, "too_close_to_tell": 3}, "on_each_pair's_order": {"agree": 0, "disagree": 0, "too_close_to_tell": 3}, "mean_difference": 0.0, "mean_absolute_difference_as_percent_of_the_mean_size": null, "mean_absolute_difference_in_changes_between_members_as_percent_of_their_mean_size": null}}}]}